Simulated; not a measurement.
{"material": "P-3m1 MgBe₂N₂(0001) on Cm InGa₃N₄(010) [wurtzite (11-20)]", "family": "junctions of semiconductors and insulators", "design": {"substrate": "InGa3N4", "film": "MgBe2N2", "fit": 1}, "method": "One abrupt interface between two stoichiometric slabs in vacuum, at 0 K, with the film strained to the substrate. Indices are on the axes of each space group's standard setting. Each crystal was relaxed beforehand in r²SCAN+rVV10 in VASP. The learned potential PET-MAD ranked its faces and endings, and with D3 chose the arrangement, and but for magnetic metals and some other magnets set the film's thinning and inner displacements and each slab's far face, which DFT holds as they are. r²SCAN+rVV10 in our DFT code (PAW, 480 eV, dipole correction) relaxed up to 6 Å on each side of the interface, and the same atoms of each slab alone, for up to three pairs of endings. The values are those of the pair with the highest work of separation less the cost of its two cuts, which is the potential's less what the bare slabs gain in DFT. Band edges are those of the unstrained bulk crystals in HSE06, plus any spin–orbit shift from r²SCAN in VASP, lined up by the atoms' potentials in each slab's middle, and followed to the interface along any field there.", "check_against_measurements": {"summary": "The valence offsets were compared with published measurements on 103 pairs, whatever face was measured, and the conduction offsets on 40, many of them derived from measured gaps. They were 0.91 and 0.93 eV off (root mean square). Half of the valence offsets were within 0.38 eV, but 19 missed by over 1 eV, and the worst by 3.9 eV. Sorted afterwards, those with a face that is said to be made neutral by a partly filled plane, or with a warning of a field, did no better than predicting no change, and those with a gap of over 6 eV were about 1.2 eV off. The work and the dipole are unchecked. About a fifth of the library was added after this comparison: most of its magnets, ordered alloys and semimetals, every crystal of over 24 atoms, and those with Pr, Nd or a noble gas.", "properties": {"valence offset": {"bar": "missed, with a mean error in a change of 0.92 eV, against a bar of 0.35 and 1.76 for predicting no change", "least_change_taken_as_resolved": "0.95 eV"}, "conduction offset": {"bar": "missed, with a mean error in a change of 0.70 eV, against a bar of 0.35 and 1.42 for predicting no change", "least_change_taken_as_resolved": "0.95 eV"}}}, "known_limit": "Our DFT code often warns that a k-mesh, which is shifted off Γ, lacks the crystal's symmetry. For 107 bulk crystals with that warning, the HSE06 gaps were within 0.1 eV of VASP's. Its effect on the slabs is untested.", "warnings": ["InGa₃N₄ is a small ordered cell, which stands for a crystal whose mixed atoms are usually disordered. Its gap and band edges may differ from a random one's by a few tenths of an eV.", "Nothing tests how far the two crystals would react in time, or whether this interface could be grown. Other faces, endings or oxygen contents can give very different values."], "substrate": {"formula": "InGa3N4", "space_group": "Cm", "lattice_lengths_A": [12.058, 3.263, 5.677], "face": "(010)", "cells_in_the_ending": 1, "outer_planes_before_relaxing": "InGa₃N₄, InGa₃N₄ at 1.6 Å", "on_the_relaxed_bare_face": "each element's outermost atom lies at a depth of 0.0 Å for N, 0.1 Å for In and 0.4 Å for Ga", "hse06_gap_eV": 2.19, "r2scan_rvv10_gap_without_spin_orbit_coupling_eV": 1.36, "spin_orbit_coupling_included": true, "bare_ionisation_energy_eV": 6.17, "bare_electron_affinity_eV": 3.99}, "film": {"formula": "MgBe2N2", "space_group": "P-3m1", "lattice_lengths_A": [2.937, 2.937, 5.053], "face": "(0001)", "cells_in_the_ending": 1, "outer_planes_before_relaxing": "Be, N at 0.5 Å, Mg at 1.9 Å", "on_the_relaxed_bare_face": "each element's outermost atom lies at a depth of 0.0 Å for Be, 0.3 Å for N and 1.8 Å for Mg", "note": "The lattice lengths are the unstrained crystal's, and the bare levels the strained film's.", "hse06_gap_eV": 5.43, "r2scan_rvv10_gap_without_spin_orbit_coupling_eV": 4.77, "spin_orbit_coupling_included": false, "bare_ionisation_energy_eV": 5.32, "bare_electron_affinity_eV": -0.11}, "fit": "8 cells of MgBe₂N₂(0001) on 1 of InGa₃N₄(010), with [11-20] along [001], in 60.5 Å² and 272 atoms; the film is strained by +4.8% and −3.4% in the plane and +0.0% along its normal", "values": {"valence_offset_eV": 0.11, "conduction_offset_eV": 3.35, "work_of_separation_J_per_m2": 1.77, "shortest_distance_across_A": 1.65, "interface_dipole_eV": -0.74, "alignment": "between types I and II, as the two valence edges are nearly level"}, "standard_errors": {}, "definitions": {"valence_offset_eV": "The film's valence edge less the substrate's.", "conduction_offset_eV": "The film's conduction edge less the substrate's.", "work_of_separation_J_per_m2": "The energy to part the interface into two relaxed slabs, with the film still strained.", "shortest_distance_across_A": "The shortest distance between an atom of the substrate and one of the film.", "interface_dipole_eV": "How far joining raises the film's levels against the substrate's, from where a common vacuum level puts them."}, "search": ["the learned potential PET-MAD, with D3's dispersion, relaxed 32 placings, and has a work of separation of 1.93 J/m² for this one", "InGa₃N₄ ends, before relaxing and in one cell of its face, in InGa₃N₄, InGa₃N₄ at 1.6 Å", "MgBe₂N₂ ends, before relaxing and in one cell of its face, in Be, N at 0.5 Å, Mg at 1.9 Å", "InGa₃N₄'s indices are on its ordered cell's axes, and its (010) is the (11-20) face of its parent wurtzite"], "other_endings": [], "bonding": "shortest distance across 1.65 Å (Be–N, the film's atom first); contacts within 1.17 times their covalent radii and 0.7 Å of both atoms' shortest: Be–N 6.6 per nm² at 1.65–1.72 Å, N–Ga 3.3 per nm² at 2.17–2.19 Å, N–In 1.7 per nm² at 2.21 Å, Be–In 1.7 per nm² at 2.51 Å", "structure": {"cell_A": [[5.677, 0.0, 0.0], [0.051, 10.665, 0.0], [0.0, 0.0, 56.0]], "symbols": "In Ga Ga Ga N N N N In Ga Ga Ga N N N N In Ga Ga Ga N N N N In Ga Ga Ga N N N N In Ga Ga Ga N N N N In Ga Ga Ga N N N N In Ga Ga Ga N N N N In Ga Ga Ga N N N N In Ga Ga Ga N N N N In Ga Ga Ga N N N N In Ga Ga Ga N N N N In Ga Ga Ga N N N N In Ga Ga Ga N N N N In Ga Ga Ga N N N N Be N Mg N Be Be N Mg N Be Be N Mg N Be Be N Mg N Be Be N Mg N Be Be N Mg N Be Be N Mg N Be Be N Mg N Be Be N Mg N Be Be N Mg N Be Be N Mg N Be Be N Mg N Be Be N Mg N Be Be N Mg N Be Be N Mg N Be Be N Mg N Be Be N Mg N Be Be N Mg N Be Be N Mg N Be Be N Mg N Be Be N Mg N Be Be N Mg N Be Be N Mg N Be Be N Mg N Be Be N Mg N Be Be N Mg N Be Be N Mg N Be Be N Mg N Be Be N Mg N Be Be N Mg N Be Be N Mg N Be Be N Mg N Be", "substrate_atoms": 112, "positions_from_the_learned_potential_A": [[2.76, 5.26, 7.19], [1.18, 2.55, 7.49], [2.64, 10.59, 7.46], [1.16, 7.87, 7.54], [2.9, 3.23, 7.25], [0.99, 0.77, 7.03], [2.8, 8.75, 7.38], [0.87, 6.09, 7.19], [5.63, 0.02, 8.71], [3.83, 8.04, 8.85], [5.7, 5.36, 8.78], [3.82, 2.66, 8.83], [5.69, 8.57, 8.9], [3.92, 6.1, 8.74], [0.02, 3.35, 8.84], [3.65, 0.7, 8.85], [2.88, 5.35, 10.44], [0.97, 2.7, 10.5], [2.79, 0.01, 10.49], [0.98, 7.96, 10.51], [2.87, 3.22, 10.48], [1.02, 0.77, 10.42], [2.85, 8.67, 10.5], [0.86, 6.0, 10.46], [0.0, 0.0, 12.1], [3.82, 8.04, 12.1], [5.67, 5.35, 12.1], [3.78, 2.62, 12.1], [0.04, 8.54, 12.1], [3.91, 6.12, 12.1], [5.66, 3.35, 12.1], [3.67, 0.67, 12.1], [2.87, 5.33, 13.73], [0.95, 2.71, 13.73], [2.81, 0.02, 13.73], [0.97, 7.96, 13.73], [2.86, 3.21, 13.73], [1.05, 0.78, 13.73], [2.85, 8.68, 13.73], [0.86, 6.0, 13.73], [0.0, 0.0, 15.36], [3.82, 8.04, 15.36], [5.67, 5.35, 15.36], [3.78, 2.62, 15.36], [0.04, 8.54, 15.36], [3.91, 6.12, 15.36], [5.66, 3.35, 15.36], [3.67, 0.67, 15.36], [2.87, 5.33, 16.99], [0.95, 2.71, 16.99], [2.81, 0.02, 16.99], [0.97, 7.96, 16.99], [2.86, 3.21, 16.99], [1.05, 0.78, 16.99], [2.85, 8.68, 16.99], [0.86, 6.0, 16.99], [0.0, 0.0, 18.62], [3.82, 8.04, 18.62], [5.67, 5.35, 18.62], [3.78, 2.62, 18.62], [0.04, 8.54, 18.62], [3.91, 6.12, 18.62], [5.66, 3.35, 18.62], [3.67, 0.67, 18.62], [2.87, 5.33, 20.26], [0.95, 2.71, 20.26], [2.81, 0.02, 20.26], [0.97, 7.96, 20.26], [2.86, 3.21, 20.26], [1.05, 0.78, 20.26], [2.85, 8.68, 20.26], [0.86, 6.0, 20.26], [0.0, 0.0, 21.89], [3.82, 8.04, 21.89], [5.67, 5.35, 21.89], [3.78, 2.62, 21.89], [0.04, 8.54, 21.89], [3.91, 6.12, 21.89], [5.66, 3.35, 21.89], [3.67, 0.67, 21.89], [2.87, 5.33, 23.52], [0.95, 2.71, 23.52], [2.81, 0.02, 23.52], [0.97, 7.96, 23.52], [2.86, 3.21, 23.52], [1.05, 0.78, 23.52], [2.85, 8.68, 23.52], [0.86, 6.0, 23.52], [0.02, 0.01, 25.17], [3.82, 8.04, 25.1], [5.66, 5.35, 25.13], [3.79, 2.62, 25.12], [0.04, 8.55, 25.13], [3.89, 6.11, 25.18], [5.67, 3.34, 25.14], [3.69, 0.67, 25.14], [2.82, 5.32, 26.81], [0.96, 2.71, 26.77], [2.86, 0.05, 26.8], [0.98, 7.97, 26.74], [2.84, 3.22, 26.76], [1.09, 0.78, 26.84], [2.82, 8.71, 26.75], [0.85, 6.03, 26.79], [0.12, 10.63, 28.45], [3.9, 7.98, 28.15], [5.55, 5.31, 28.3], [3.91, 2.6, 28.24], [5.68, 8.55, 28.28], [3.86, 6.14, 28.39], [5.63, 3.42, 28.25], [3.79, 0.73, 28.31], [1.21, 2.93, 48.97], [2.63, 3.8, 48.62], [2.63, 1.96, 47.17], [1.21, 2.79, 45.77], [2.64, 3.67, 45.29], [1.22, 2.77, 44.01], [2.64, 3.66, 43.53], [2.63, 1.88, 42.13], [1.22, 2.76, 40.73], [2.64, 3.65, 40.25], [1.22, 2.77, 38.96], [2.64, 3.66, 38.48], [2.63, 1.88, 37.08], [1.22, 2.76, 35.68], [2.64, 3.65, 35.2], [1.21, 2.73, 33.92], [2.64, 3.63, 33.46], [2.66, 1.79, 32.09], [1.27, 2.63, 30.74], [2.59, 3.57, 30.35], [2.64, 5.6, 48.97], [4.06, 6.47, 48.62], [4.06, 4.63, 47.17], [2.65, 5.45, 45.77], [4.07, 6.33, 45.29], [2.65, 5.44, 44.01], [4.07, 6.32, 43.53], [4.06, 4.54, 42.13], [2.65, 5.43, 40.73], [4.07, 6.31, 40.25], [2.65, 5.44, 38.96], [4.07, 6.32, 38.48], [4.06, 4.54, 37.08], [2.65, 5.43, 35.68], [4.07, 6.31, 35.2], [2.65, 5.4, 33.91], [4.08, 6.3, 33.44], [4.1, 4.47, 31.98], [2.62, 5.26, 30.76], [3.93, 6.06, 30.03], [4.05, 2.93, 48.97], [5.47, 3.8, 48.62], [5.46, 1.96, 47.17], [4.05, 2.79, 45.77], [5.47, 3.67, 45.29], [4.05, 2.77, 44.01], [5.47, 3.66, 43.53], [5.47, 1.88, 42.13], [4.05, 2.76, 40.73], [5.48, 3.65, 40.25], [4.05, 2.77, 38.96], [5.47, 3.66, 38.48], [5.47, 1.88, 37.08], [4.05, 2.76, 35.68], [5.48, 3.65, 35.2], [4.05, 2.76, 33.92], [5.47, 3.64, 33.43], [5.43, 1.83, 32.01], [4.01, 2.72, 30.46], [5.62, 3.32, 29.94], [5.48, 5.6, 48.97], [1.23, 6.47, 48.62], [1.22, 4.63, 47.17], [5.48, 5.45, 45.77], [1.23, 6.33, 45.29], [5.49, 5.44, 44.01], [1.23, 6.32, 43.53], [1.22, 4.54, 42.13], [5.49, 5.43, 40.73], [1.23, 6.31, 40.25], [5.49, 5.44, 38.96], [1.23, 6.32, 38.48], [1.22, 4.54, 37.08], [5.49, 5.43, 35.68], [1.23, 6.31, 35.2], [5.49, 5.42, 33.92], [1.23, 6.29, 33.46], [1.21, 4.43, 32.06], [5.54, 5.39, 30.49], [1.32, 6.19, 30.36], [1.23, 8.26, 48.97], [2.66, 9.13, 48.62], [2.65, 7.29, 47.17], [1.24, 8.12, 45.77], [2.66, 9.0, 45.29], [1.24, 8.1, 44.01], [2.66, 8.99, 43.53], [2.66, 7.21, 42.13], [1.24, 8.09, 40.73], [2.66, 8.98, 40.25], [1.24, 8.1, 38.96], [2.66, 8.99, 38.48], [2.66, 7.21, 37.08], [1.24, 8.09, 35.68], [2.66, 8.98, 35.2], [1.24, 8.08, 33.92], [2.67, 8.96, 33.45], [2.69, 7.09, 32.08], [1.3, 7.89, 30.72], [2.63, 8.86, 30.35], [2.62, 0.26, 48.97], [4.04, 1.13, 48.62], [4.08, 9.96, 47.17], [2.62, 0.12, 45.77], [4.04, 1.0, 45.29], [2.62, 0.1, 44.01], [4.04, 0.99, 43.53], [4.09, 9.88, 42.13], [2.62, 0.09, 40.73], [4.04, 0.98, 40.25], [2.62, 0.1, 38.96], [4.04, 0.99, 38.48], [4.09, 9.88, 37.08], [2.62, 0.09, 35.68], [4.04, 0.98, 35.2], [2.62, 0.07, 33.9], [4.05, 0.98, 33.44], [4.14, 9.81, 31.96], [2.61, 10.59, 30.74], [3.85, 0.73, 30.01], [4.07, 8.26, 48.97], [5.5, 9.13, 48.62], [5.49, 7.29, 47.17], [4.08, 8.12, 45.77], [5.5, 9.0, 45.29], [4.08, 8.1, 44.01], [5.5, 8.99, 43.53], [5.49, 7.21, 42.13], [4.08, 8.09, 40.73], [5.5, 8.98, 40.25], [4.08, 8.1, 38.96], [5.5, 8.99, 38.48], [5.49, 7.21, 37.08], [4.08, 8.09, 35.68], [5.5, 8.98, 35.2], [4.08, 8.1, 33.92], [5.5, 8.97, 33.43], [5.48, 7.14, 32.03], [4.06, 8.02, 30.54], [5.63, 8.32, 29.9], [5.45, 0.26, 48.97], [1.2, 1.13, 48.62], [1.25, 9.96, 47.17], [5.46, 0.12, 45.77], [1.2, 1.0, 45.29], [5.46, 0.1, 44.01], [1.2, 0.99, 43.53], [1.25, 9.88, 42.13], [5.46, 0.09, 40.73], [1.21, 0.98, 40.25], [5.46, 0.1, 38.96], [1.2, 0.99, 38.48], [1.25, 9.88, 37.08], [5.46, 0.09, 35.68], [1.21, 0.98, 35.2], [5.46, 0.1, 33.91], [1.2, 0.97, 33.47], [1.2, 9.76, 32.04], [5.47, 0.18, 30.65], [1.27, 0.94, 30.43]], "relaxed_positions_A": [[2.76, 5.26, 7.19], [1.18, 2.55, 7.49], [2.64, 10.59, 7.46], [1.16, 7.87, 7.54], [2.9, 3.23, 7.25], [0.99, 0.77, 7.03], [2.8, 8.75, 7.38], [0.87, 6.09, 7.19], [5.63, 0.02, 8.71], [3.83, 8.04, 8.85], [5.7, 5.36, 8.78], [3.82, 2.66, 8.83], [5.69, 8.57, 8.9], [3.92, 6.1, 8.74], [0.02, 3.35, 8.84], [3.65, 0.7, 8.85], [2.88, 5.35, 10.44], [0.97, 2.7, 10.5], [2.79, 0.01, 10.49], [0.98, 7.96, 10.51], [2.87, 3.22, 10.48], [1.02, 0.77, 10.42], [2.85, 8.67, 10.5], [0.86, 6.0, 10.46], [0.0, 0.0, 12.1], [3.82, 8.04, 12.1], [5.67, 5.35, 12.1], [3.78, 2.62, 12.1], [0.04, 8.54, 12.1], [3.91, 6.12, 12.1], [5.66, 3.35, 12.1], [3.67, 0.67, 12.1], [2.87, 5.33, 13.73], [0.95, 2.71, 13.73], [2.81, 0.02, 13.73], [0.97, 7.96, 13.73], [2.86, 3.21, 13.73], [1.05, 0.78, 13.73], [2.85, 8.68, 13.73], [0.86, 6.0, 13.73], [0.0, 0.0, 15.36], [3.82, 8.04, 15.36], [5.67, 5.35, 15.36], [3.78, 2.62, 15.36], [0.04, 8.54, 15.36], [3.91, 6.12, 15.36], [5.66, 3.35, 15.36], [3.67, 0.67, 15.36], [2.87, 5.33, 16.99], [0.95, 2.71, 16.99], [2.81, 0.02, 16.99], [0.97, 7.96, 16.99], [2.86, 3.21, 16.99], [1.05, 0.78, 16.99], [2.85, 8.68, 16.99], [0.86, 6.0, 16.99], [0.0, 0.0, 18.62], [3.82, 8.04, 18.62], [5.67, 5.35, 18.62], [3.78, 2.62, 18.62], [0.04, 8.54, 18.62], [3.91, 6.12, 18.62], [5.66, 3.35, 18.62], [3.67, 0.67, 18.62], [2.87, 5.33, 20.26], [0.95, 2.71, 20.26], [2.81, 0.02, 20.26], [0.97, 7.96, 20.26], [2.86, 3.21, 20.26], [1.05, 0.78, 20.26], [2.85, 8.68, 20.26], [0.86, 6.0, 20.26], [0.0, 0.0, 21.89], [3.82, 8.04, 21.89], [5.67, 5.35, 21.89], [3.78, 2.62, 21.89], [0.04, 8.54, 21.89], [3.91, 6.12, 21.89], [5.66, 3.35, 21.89], [3.67, 0.67, 21.89], [2.87, 5.33, 23.52], [0.95, 2.71, 23.52], [2.81, 0.02, 23.52], [0.97, 7.96, 23.52], [2.86, 3.21, 23.52], [1.05, 0.78, 23.52], [2.85, 8.68, 23.52], [0.86, 6.0, 23.52], [0.02, 0.02, 25.19], [3.83, 8.04, 25.11], [5.66, 5.35, 25.14], [3.79, 2.62, 25.13], [0.04, 8.55, 25.12], [3.9, 6.11, 25.17], [5.67, 3.34, 25.13], [3.69, 0.67, 25.13], [2.82, 5.32, 26.82], [0.97, 2.71, 26.77], [2.86, 0.05, 26.8], [0.98, 7.97, 26.74], [2.84, 3.22, 26.75], [1.09, 0.78, 26.84], [2.83, 8.71, 26.75], [0.84, 6.03, 26.78], [0.13, 10.64, 28.46], [3.91, 7.98, 28.18], [5.56, 5.32, 28.3], [3.92, 2.6, 28.25], [5.7, 8.56, 28.26], [3.86, 6.13, 28.38], [5.64, 3.42, 28.24], [3.79, 0.73, 28.3], [1.21, 2.93, 48.99], [2.63, 3.8, 48.64], [2.63, 1.96, 47.19], [1.22, 2.79, 45.79], [2.64, 3.67, 45.31], [1.22, 2.77, 44.03], [2.64, 3.66, 43.55], [2.63, 1.88, 42.15], [1.22, 2.76, 40.75], [2.64, 3.65, 40.27], [1.22, 2.77, 38.98], [2.64, 3.66, 38.5], [2.63, 1.88, 37.1], [1.22, 2.76, 35.7], [2.64, 3.65, 35.22], [1.22, 2.73, 33.94], [2.65, 3.63, 33.47], [2.66, 1.8, 32.11], [1.27, 2.64, 30.74], [2.58, 3.58, 30.35], [2.64, 5.6, 48.99], [4.07, 6.47, 48.64], [4.06, 4.63, 47.19], [2.65, 5.45, 45.79], [4.07, 6.33, 45.31], [2.65, 5.44, 44.03], [4.07, 6.32, 43.55], [4.06, 4.54, 42.15], [2.65, 5.43, 40.75], [4.07, 6.31, 40.27], [2.65, 5.44, 38.98], [4.07, 6.32, 38.5], [4.06, 4.54, 37.1], [2.65, 5.43, 35.7], [4.07, 6.31, 35.22], [2.65, 5.39, 33.93], [4.08, 6.3, 33.44], [4.1, 4.49, 31.99], [2.62, 5.26, 30.76], [3.93, 6.07, 30.03], [4.05, 2.93, 48.99], [5.47, 3.8, 48.64], [5.47, 1.96, 47.19], [4.06, 2.79, 45.79], [5.48, 3.67, 45.31], [4.06, 2.77, 44.03], [5.48, 3.66, 43.55], [5.47, 1.88, 42.15], [4.06, 2.76, 40.75], [5.48, 3.65, 40.27], [4.06, 2.77, 38.98], [5.48, 3.66, 38.5], [5.47, 1.88, 37.1], [4.06, 2.76, 35.7], [5.48, 3.65, 35.22], [4.06, 2.76, 33.94], [5.47, 3.64, 33.44], [5.43, 1.84, 32.02], [4.0, 2.72, 30.43], [5.62, 3.34, 29.95], [5.48, 5.6, 48.99], [1.23, 6.47, 48.64], [1.22, 4.63, 47.19], [5.49, 5.45, 45.79], [1.23, 6.33, 45.31], [5.49, 5.44, 44.03], [1.23, 6.32, 43.55], [1.23, 4.54, 42.15], [5.49, 5.43, 40.75], [1.23, 6.31, 40.27], [5.49, 5.44, 38.98], [1.23, 6.32, 38.5], [1.23, 4.54, 37.1], [5.49, 5.43, 35.7], [1.23, 6.31, 35.22], [5.49, 5.42, 33.94], [1.23, 6.29, 33.47], [1.21, 4.43, 32.08], [5.54, 5.38, 30.47], [1.32, 6.19, 30.36], [1.24, 8.26, 48.99], [2.66, 9.13, 48.64], [2.65, 7.29, 47.19], [1.24, 8.12, 45.79], [2.66, 9.0, 45.31], [1.24, 8.1, 44.03], [2.66, 8.99, 43.55], [2.66, 7.21, 42.15], [1.24, 8.09, 40.75], [2.67, 8.98, 40.27], [1.24, 8.1, 38.98], [2.66, 8.99, 38.5], [2.66, 7.21, 37.1], [1.24, 8.09, 35.7], [2.67, 8.98, 35.22], [1.25, 8.08, 33.93], [2.67, 8.96, 33.46], [2.68, 7.1, 32.09], [1.3, 7.89, 30.73], [2.62, 8.87, 30.35], [2.62, 0.27, 48.99], [4.04, 1.13, 48.64], [4.09, 9.96, 47.19], [2.62, 0.12, 45.79], [4.04, 1.0, 45.31], [2.62, 0.11, 44.03], [4.05, 0.99, 43.55], [4.09, 9.88, 42.15], [2.63, 0.09, 40.75], [4.05, 0.98, 40.27], [2.62, 0.11, 38.98], [4.05, 0.99, 38.5], [4.09, 9.88, 37.1], [2.63, 0.09, 35.7], [4.05, 0.98, 35.22], [2.62, 0.07, 33.92], [4.05, 0.98, 33.45], [4.14, 9.83, 31.97], [2.61, 10.6, 30.74], [3.85, 0.75, 30.01], [4.08, 8.26, 48.99], [5.5, 9.13, 48.64], [5.49, 7.29, 47.19], [4.08, 8.12, 45.79], [5.5, 9.0, 45.31], [4.08, 8.1, 44.03], [5.5, 8.99, 43.55], [5.5, 7.21, 42.15], [4.08, 8.09, 40.75], [5.5, 8.98, 40.27], [4.08, 8.1, 38.98], [5.5, 8.99, 38.5], [5.5, 7.21, 37.1], [4.08, 8.09, 35.7], [5.5, 8.98, 35.22], [4.08, 8.1, 33.93], [5.5, 8.97, 33.44], [5.49, 7.15, 32.05], [4.06, 8.02, 30.49], [5.65, 8.33, 29.9], [5.46, 0.27, 48.99], [1.2, 1.13, 48.64], [1.25, 9.96, 47.19], [5.46, 0.12, 45.79], [1.21, 1.0, 45.31], [5.46, 0.11, 44.03], [1.21, 0.99, 43.55], [1.25, 9.88, 42.15], [5.46, 0.09, 40.75], [1.21, 0.98, 40.27], [5.46, 0.11, 38.98], [1.21, 0.99, 38.5], [1.25, 9.88, 37.1], [5.46, 0.09, 35.7], [1.21, 0.98, 35.22], [5.46, 0.1, 33.93], [1.2, 0.97, 33.47], [1.21, 9.77, 32.05], [5.48, 0.19, 30.64], [1.27, 0.95, 30.45]], "largest_force_eV_per_A": 0.014}, "run_times": ["structure search with the learned potential PET-MAD and D3 (272 atoms): 685 s on 16 vCPUs (AMD EPYC).", "r²SCAN+rVV10 potentials and edges of a bulk crystal in our DFT code, 2 runs (5 to 8 atoms): 4 to 13 s each on 16 vCPUs (AMD EPYC).", "HSE06 band edges of a bulk crystal in our DFT code, 2 runs (5 to 8 atoms): 5 to 9 s each on 16 vCPUs (AMD EPYC, Intel Xeon).", "r²SCAN+rVV10 relaxation of a slab in our DFT code, 3 runs (112 to 272 atoms): 89 to 686 s each on 16 vCPUs (AMD EPYC).", "r²SCAN+rVV10 single point of a slab in our DFT code, 3 runs (112 to 272 atoms): 52 to 205 s each on 16 vCPUs (AMD EPYC)."]}